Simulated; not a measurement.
{"step": "CCCHCHCC* → CCHCHCC* + C*", "face": "Rh(100)", "method": "r²SCAN+rVV10 single points in two plane-wave PAW programs, our DFT code and VASP 6.6.1 (at 600 eV, mostly on its GW or hard potentials, with real-space projectors and from a rough start in RPBE), on a saddle and the minima on its two sides, as rev-vdW-DF2 made them from a learned potential's path. They share the slab of 80 atoms, the k-mesh and the smearing. Both values are without spin, so that they can be compared. rev-vdW-DF2 found no moment at the saddle, though r²SCAN may have a lower, magnetic state. The minima needn't be the lowest states of the reactants and products, and a star marks what is adsorbed. This tests the programs, and says nothing of the functional's own error.", "bonded": {"before": "C to 4 Rh (×2); C to 2 Rh (×2)", "top": "C to 5 Rh; C to 2 Rh (×2); C to 4 Rh", "after": "C to 5 Rh; C to 4 Rh; C to 2 Rh (×2)"}, "top_above_the_minimum_before_it_eV": {"our DFT code": 1.149, "VASP": 1.152, "difference": "0.003 eV, 0.3% of their mean size"}, "top_above_the_minimum_after_it_eV": {"our DFT code": 0.815, "VASP": 0.817, "difference": "0.002 eV, 0.2% of their mean size"}, "run_times": ["r²SCAN+rVV10 single point on a slab in our DFT code, with a search for lower electronic states, 3 runs (88 atoms): 184 to 362 s each on 16 vCPUs (AMD EPYC, Intel Xeon)."]}